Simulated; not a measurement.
{"capacitor": "A film of wurtzite Al₀.₆₇Sc₀.₃₃N (0001), 8 cation planes thick, at the polar bulk's lattice, between Rh-ended RhAl(001) electrodes, polarised upwards, with one N moved from the film's outermost layer into the electrode at the top face", "model": "It's a periodic stack at 0 K, which starts as one domain with abrupt, coherent interfaces, though the search may move their outermost anions. One slab of the electrode joins the film's top to the next image's bottom, which shorts the capacitor. The cell's area is 82.9 Å², each plane has 9 of the film's cations, and the electrodes are strained onto it. The alloy is one ordered arrangement, with the same composition in every layer, and its rarer cations in zigzag chains of neighbours across the film, so its gap can differ from a random alloy's. Unless a change is named, the film starts stoichiometric, in whole bilayers. Polarisation is counted from the flat, layered form's, so it points to the metal-polar face.", "method": "Plane-wave PAW DFT in VASP 6.6.1 at 520 eV, with 3 irreducible k-points, Gaussian smearing of 0.15 eV and no spin. For each face the learned potential PET-MAD proposed structures, from a basin-hopping search of the registry and the outermost atoms' places, at one orientation of the electrode. Where it found several low ones, they were ranked by three DFT steps each, in a film of 6 cation planes whose middle was held as in the bulk. The whole stack's atoms and its third cell vector were then relaxed in r²SCAN+rVV10, with PET-MAD proposing the steps. Every other method is a single point on that structure. In that relaxed stack PET-MAD tried 9 anions to take and 24 places for the atom. After three DFT steps its best starts had 0.00 eV, 0.24 eV and 0.00 eV over the one that was relaxed in r²SCAN+rVV10, as a neutral cell. The defect repeats every 83 Å² (1.2×10¹⁴ cm⁻²), with its nearest image 5.6 Å away. A defect can trade electrons with the electrodes, and a charged one is then a sheet of charge, which can cost more than a dilute one would. No atom enters or leaves the cell. Where atoms took each other's sites, the defect is given where it ended. The emptied site is carried with the cation planes beside it. The bands' shifts are those of the electrostatic potential at the cations. A barrier is the distance from the Fermi level to the film's band edge, extrapolated to its outermost cations along the straight line of the electrostatic potential at its middle's atoms, whose slope is the field. In a polar (001) fluorite that line is fitted with a tail from each face, which falls to 31% a plane, so its field is the one that the middle would have without the faces' distortions. r²SCAN+rVV10's edges are those of a crystal that repeats the film's middle, on a Γ-centred mesh and without spin–orbit coupling. A layer's offset is null where it lacks a fifth or more of the bulk's anions.", "known_errors": "These energies have no measured values to be checked against. Faces of nearly the same energy can have very different barriers, and the search can miss a lower one. Between HfO₂, Hf₀.₅Zr₀.₅O₂ and ZrO₂ on one electrode, beyond the usual shift between those films, 30% of the barriers differed by over 0.25 eV (14% of their mean), and the worst by 2.5 eV, which can reverse the change on switching. So such a difference may come from the face that was found, and not from the film or electrode.", "numerical_checks": "The relaxation took 10 DFT points, and left a largest force of 0.029 eV/Å. A single point with spin ended with no moment over 0.05 µB.", "doubts": ["The electrode is strained by up to 5.3%."], "the_film's_bulk": {"lattice": "stress-free", "atoms_in_its_cell": 12, "that_cell's_r²SCAN+rVV10_edges_A": [5.636, 5.657, 4.96], "angles_deg": [90.0, 90.0, 119.9], "gaps_eV": {"r²SCAN+rVV10": 3.28, "PBEsol": 2.8, "LDA": 2.75, "RPBE": 2.94, "TASK": 3.93, "HSE06": 4.2}, "the_polar_phase's_r²SCAN+rVV10_polarisation_across_the_film_uC_per_cm2": 106.3, "its_PBEsol_optical_permittivity": 5.7}, "the_electrodes": {"crystal": "CsCl-type RhAl", "face": "Rh-ended RhAl(001)", "r²SCAN+rVV10_bulk_a_b_c_A": [2.975, 2.975, 2.975], "principal_strains_to_fit_the_film_percent": [-1.1, -5.3], "atomic_planes": 7, "atoms_in_its_first_plane": {"Rh": 10}}, "energy_to_make_it_eV": {"r²SCAN+rVV10": 4.51, "PBEsol": 4.17, "LDA": 4.42, "RPBE": 3.52, "the_methods_agree_in_sign": "yes", "PBEsol_on_a_finer_k-mesh": 4.12}, "without_the_defect": {"outcome": "It stays polar, with 94% of the bulk's polarisation across its middle.", "r²SCAN+rVV10_barriers_at_the_bottom_and_top_eV": {"for_electrons": [1.86, 0.92], "for_holes": [1.19, 2.13]}, "r²SCAN+rVV10_upward_field_MV_per_cm": -5.4}, "r²SCAN+rVV10_surroundings": {"the_emptied_site": {"height_above_the_bottom_cation_plane_A": 16.96, "its_nearest_atoms_before_A": "Al 1.87; Al 1.93; Sc 2.14; Sc 2.17; Rh 2.38", "and_after_A": "Rh 1.65; Al 1.96; Al 2.20; Sc 2.29; Sc 2.45"}, "the_moved_or_added_atom": {"height_above_the_bottom_cation_plane_A": 20.66, "its_nearest_atoms_A": "Al 1.96; Al 1.97; Al 1.97; Al 1.98; Rh 2.09; Rh 2.10", "Bader_charge_e": -2.06, "depth_past_the_electrode's_first_plane_of_metal_A": 1.3}, "electrons_that_the_electrode's_own_atoms_gain_at_the_bottom_and_top_by_Bader": [-0.15, -0.57], "cation_planes_from_the_bottom": {"height_A": [0.0, 2.47, 4.93, 7.39, 9.86, 12.33, 14.79, 17.35], "cations'_offset_above_their_layer's_anions_A": [0.44, 0.47, 0.47, 0.47, 0.47, 0.47, 0.47, 0.56], "that_offset_in_the_bulk_A": [0.5, 0.5, 0.5, 0.5, 0.5, 0.5, 0.5, 0.5], "states_at_the_Fermi_level_per_eV_and_cation": [0.033, 0.0044, 0.00053, 0.00014, 0.00036, 0.0025, 0.017, 0.058], "cations'_mean_Bader_charge_e": [2.21, 2.22, 2.23, 2.23, 2.23, 2.22, 2.22, 2.08], "that_offset_without_the_defect_A": [0.43, 0.47, 0.47, 0.47, 0.47, 0.47, 0.46, 0.5], "the_defect's_shift_of_the_bands_against_the_Fermi_level_eV": [0.02, 0.02, 0.04, 0.06, 0.07, 0.1, 0.11, 0.2]}}, "r²SCAN+rVV10_structure": {"formula": "Sc24N72Al78Rh40", "cell_A": [[5.636, 0.0, 0.0], [-2.818, 14.715, 0.0], [-1.446, -6.563, 30.993]], "only_these_atoms_are_printed": "those within 4.5 Å of the defect", "the_emptied_site_x_y_z_A": [2.65, 4.9, 16.96], "atoms_x_y_z_A": "N 4.53 1.94 14.21; N 1.78 3.21 14.24; N 1.83 6.82 14.28; N -0.77 5.09 14.46; Sc 2.76 5.00 14.52; Al -0.01 3.33 14.76; Al 0.04 6.79 14.84; Al 2.86 8.26 14.88; Al 2.79 1.77 14.91; N 0.02 3.19 16.58; N 0.18 6.95 16.72; N 2.98 8.14 16.78; N 2.82 1.82 16.85; Sc -0.71 5.06 17.10; Al 4.68 1.74 17.25; Al 1.92 6.68 17.35; Al -0.90 8.34 17.43; Al 1.58 3.09 17.58; Rh 2.92 4.85 18.59; Rh 3.09 1.68 19.32; Rh 3.08 7.55 19.43; Rh 0.26 4.57 19.44; Rh 0.26 7.42 19.48; Rh 0.29 1.70 19.48; N 3.07 4.56 20.66; Al 4.45 3.17 20.85; Al 4.44 5.97 20.86; Al 1.71 3.16 20.87; Al 1.70 5.96 20.90; Rh 3.08 1.64 22.42; Rh 0.26 1.64 22.48; Rh 0.26 7.46 22.50; Rh 3.07 7.46 22.52; Rh 0.25 4.56 22.56; Rh 3.08 4.57 22.75; Al 1.65 3.06 24.05; Al 4.50 3.06 24.05; Al 1.65 6.04 24.10; Al -1.14 6.04 24.10"}, "run_times": ["r²SCAN+rVV10 relaxation of the film's bulk crystal in VASP (12 atoms): 1,844 s on 32 vCPUs (AMD EPYC).", "r²SCAN+rVV10, PBEsol, LDA, RPBE, TASK band edges of the film's bulk crystal in VASP (12 atoms): 82 s on 32 vCPUs (Intel Xeon).", "HSE06 band edges of the film's bulk crystal in VASP (12 atoms): 927 s on 32 vCPUs (AMD EPYC).", "r²SCAN+rVV10 Berry phases and PBEsol optical permittivity of the film's bulk crystal in VASP (12 atoms): 672 s on 32 vCPUs (AMD EPYC).", "r²SCAN+rVV10 relaxation of an electrode's bulk crystal in VASP (2 atoms): 98 s on 16 vCPUs (AMD EPYC).", "search for an interface's structure with the learned potential PET-MAD, 2 runs (142 atoms): 672 to 872 s each on 32 vCPUs (Intel Xeon).", "first relaxation of a capacitor with the learned potential PET-MAD, 3 runs (178 to 214 atoms): 17 to 20 s each on 8 vCPUs (AMD EPYC).", "r²SCAN+rVV10 relaxation of a capacitor in VASP, with steps from PET-MAD, 8 runs (178 to 214 atoms): 2,508 to 8,465 s each on 32 vCPUs (AMD EPYC, Intel Xeon).", "search for a defect's site with the learned potential PET-MAD (214 atoms): 374 s on 32 vCPUs (Intel Xeon).", "r²SCAN+rVV10 single point of a capacitor in VASP, with Bader charges by critic2, 2 runs (214 atoms): 1,986 to 2,117 s each on 32 vCPUs (AMD EPYC).", "PBEsol, LDA, RPBE single points of a capacitor in VASP, 2 runs (214 atoms): 2,203 to 2,359 s each on 32 vCPUs (AMD EPYC, Intel Xeon).", "PBEsol single point of a capacitor in VASP, 2 runs (214 atoms): 1,749 to 1,965 s each on 32 vCPUs (AMD EPYC).", "r²SCAN+rVV10 single point of a capacitor with spin in VASP, 2 runs (214 atoms): 3,898 to 4,942 s each on 32 vCPUs (AMD EPYC).", "TASK single point of a capacitor in VASP (214 atoms): 2,832 s on 32 vCPUs (AMD EPYC).", "r²SCAN+rVV10 band edges and Berry phase of a crystal that repeats the film's middle in VASP (12 atoms): 87 s on 32 vCPUs (Intel Xeon)."]}